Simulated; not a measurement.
{"series": "Pairs of Pt on a site of Si with a defect on a site of Si in silicon, at the charge -1", "what_changes": "the partner", "about": "These values are gathered from the members' own records, and the series may have further members that aren't given here. A pair of members is compared in the methods that have both. The methods disagree on it if two put it in opposite orders, each by more than any stated margin, and it's otherwise too close to tell if one is within that margin. Signs are counted likewise. A percentage is null where the mean size is within the margin. Agreement between methods doesn't show that they're right.", "quantities": [{"quantity": "the relaxation volume with the Fermi level tied to the valence band's edge, in Å³", "methods_and_checks": ["Plane-wave PAW DFT, from supercells' stresses, with each method on its own lattice. Against measurements, and as a share of their mean size, HSE06 missed the volumes of 12 dopants in Si, Ge, GaAs and diamond by 20% on average, the pressure shifts of 16 levels in Si, Ge, GaAs and InP by 19%, and the traceless dipoles of 6 defects in Si and diamond by 26%, with every clear sign right. Most of those levels' shifts are largely the band's own. No other host was checked, and so no oxide or nitride."], "members": [{"member": "Al on a site of Si", "HSE06": 2.0, "DD-r²SCAN": 2.2, "r²SCAN": 2.2}, {"member": "As on a site of Si", "HSE06": 0.4, "DD-r²SCAN": 0.4, "r²SCAN": 0.6}, {"member": "B on a site of Si", "HSE06": -22.0, "DD-r²SCAN": -21.6, "r²SCAN": -21.5}, {"member": "C on a site of Si", "HSE06": -28.0, "DD-r²SCAN": -27.4, "r²SCAN": -27.5}, {"member": "Ga on a site of Si", "HSE06": 1.4, "DD-r²SCAN": 1.1, "r²SCAN": 1.2}, {"member": "In on a site of Si", "HSE06": 9.2, "DD-r²SCAN": 9.2, "r²SCAN": 9.4}, {"member": "Sb on a site of Si", "HSE06": 10.3, "DD-r²SCAN": 10.5, "r²SCAN": 10.7}, {"member": "Sn on a site of Si", "HSE06": 9.8, "DD-r²SCAN": 9.9, "r²SCAN": 10.1}, {"member": "Zn on a site of Si", "HSE06": 0.7, "DD-r²SCAN": 0.0, "r²SCAN": -0.2}], "agreement": {"margin": 0.7, "all methods": {"on_each_member's_sign": {"agree": 7, "disagree": 0, "too_close_to_tell": 2}, "on_each_pair's_order": {"agree": 30, "disagree": 0, "too_close_to_tell": 6}}, "DD-r²SCAN against HSE06": {"on_each_member's_sign": {"agree": 7, "disagree": 0, "too_close_to_tell": 2}, "on_each_pair's_order": {"agree": 30, "disagree": 0, "too_close_to_tell": 6}, "mean_difference": 0.0556, "mean_absolute_difference_as_percent_of_the_mean_size": 3.0, "mean_absolute_difference_in_changes_between_members_as_percent_of_their_mean_size": 3.0}, "r²SCAN against HSE06": {"on_each_member's_sign": {"agree": 7, "disagree": 0, "too_close_to_tell": 2}, "on_each_pair's_order": {"agree": 30, "disagree": 0, "too_close_to_tell": 6}, "mean_difference": 0.133, "mean_absolute_difference_as_percent_of_the_mean_size": 4.1, "mean_absolute_difference_in_changes_between_members_as_percent_of_their_mean_size": 3.1}}}]}